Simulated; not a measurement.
{"material": "P4₁2₁2 TeO₂(101) on R-3c Ga₂O₃(0001)", "family": "junctions of semiconductors and insulators", "design": {"substrate": "Ga2O3 R-3c", "film": "TeO2", "fit": 1}, "method": "One abrupt interface between two stoichiometric slabs in vacuum, at 0 K, with the film strained to the substrate. Indices are on the axes of each space group's standard setting. Each crystal was relaxed beforehand in r²SCAN+rVV10 in VASP. The learned potential PET-MAD ranked its faces and endings, and with D3 chose the arrangement, and but for magnetic metals and some other magnets set the film's thinning and inner displacements and each slab's far face, which DFT holds as they are. r²SCAN+rVV10 in our DFT code (PAW, 480 eV, dipole correction) relaxed up to 6 Å on each side of the interface, and the same atoms of each slab alone, for up to three pairs of endings. The values are those of the pair with the highest work of separation less the cost of its two cuts, which is the potential's less what the bare slabs gain in DFT. Band edges are those of the unstrained bulk crystals in HSE06, plus any spin–orbit shift from r²SCAN in VASP, lined up by the atoms' potentials in each slab's middle, and followed to the interface along any field there.", "check_against_measurements": {"summary": "The valence offsets were compared with published measurements on 103 pairs, whatever face was measured, and the conduction offsets on 40, many of them derived from measured gaps. They were 0.91 and 0.93 eV off (root mean square). Half of the valence offsets were within 0.38 eV, but 19 missed by over 1 eV, and the worst by 3.9 eV. Sorted afterwards, those with a face that is said to be made neutral by a partly filled plane, or with a warning of a field, did no better than predicting no change, and those with a gap of over 6 eV were about 1.2 eV off. The work and the dipole are unchecked. About a fifth of the library was added after this comparison: most of its magnets, ordered alloys and semimetals, every crystal of over 24 atoms, and those with Pr, Nd or a noble gas.", "properties": {"valence offset": {"bar": "missed, with a mean error in a change of 0.92 eV, against a bar of 0.35 and 1.76 for predicting no change", "least_change_taken_as_resolved": "0.95 eV"}, "conduction offset": {"bar": "missed, with a mean error in a change of 0.70 eV, against a bar of 0.35 and 1.42 for predicting no change", "least_change_taken_as_resolved": "0.95 eV"}}}, "known_limit": "Our DFT code often warns that a k-mesh, which is shifted off Γ, lacks the crystal's symmetry. For 107 bulk crystals with that warning, the HSE06 gaps were within 0.1 eV of VASP's. Its effect on the slabs is untested.", "warnings": ["Nothing tests how far the two crystals would react in time, or whether this interface could be grown. Other faces, endings or oxygen contents can give very different values."], "caution": "Some of these results are doubtful; see the notes after them.", "substrate": {"formula": "Ga2O3", "space_group": "R-3c", "lattice_lengths_A": [4.985, 4.985, 13.421], "face": "(0001)", "cells_in_the_ending": 1, "outer_planes_before_relaxing": "Ga, O₃ at 0.8 Å, Ga at 1.6 Å, Ga at 2.2 Å", "on_the_relaxed_bare_face": "each element's outermost atom lies at a depth of 0.0 Å for Ga and 0.1 Å for O", "hse06_gap_eV": 4.63, "r2scan_rvv10_gap_without_spin_orbit_coupling_eV": 3.53, "spin_orbit_coupling_included": true, "bare_ionisation_energy_eV": 7.95, "bare_electron_affinity_eV": 3.31}, "film": {"formula": "TeO2", "space_group": "P4_12_12", "lattice_lengths_A": [4.776, 4.776, 7.6], "face": "(101)", "cells_in_the_ending": 1, "outer_planes_before_relaxing": "TeO₂, TeO at 0.9 Å, O at 1.2 Å, TeO at 1.7 Å", "on_the_relaxed_bare_face": "each element's outermost atom lies at a depth of 0.0 Å for O and 0.0 Å for Te", "note": "The lattice lengths are the unstrained crystal's, and the bare levels the strained film's.", "hse06_gap_eV": 4.13, "r2scan_rvv10_gap_without_spin_orbit_coupling_eV": 3.46, "spin_orbit_coupling_included": true, "bare_ionisation_energy_eV": 7.0, "bare_electron_affinity_eV": 2.88}, "fit": "1 cell of TeO₂(101) on 2 of Ga₂O₃(0001), with [010] along [1-210], in 43.1 Å² and 140 atoms; the film is strained by +4.4% and −3.8% in the plane and −0.7% along its normal", "values": {"valence_offset_eV": -0.19, "conduction_offset_eV": -0.7, "work_of_separation_J_per_m2": 1.17, "shortest_distance_across_A": 1.89, "interface_dipole_eV": -1.13, "alignment": "staggered (type II), with the lower conduction edge in TeO₂ and the higher valence edge in Ga₂O₃"}, "standard_errors": {}, "definitions": {"valence_offset_eV": "The film's valence edge less the substrate's.", "conduction_offset_eV": "The film's conduction edge less the substrate's.", "work_of_separation_J_per_m2": "The energy to part the interface into two relaxed slabs, with the film still strained.", "shortest_distance_across_A": "The shortest distance between an atom of the substrate and one of the film.", "interface_dipole_eV": "How far joining raises the film's levels against the substrate's, from where a common vacuum level puts them."}, "search": ["the learned potential PET-MAD, with D3's dispersion, relaxed 32 placings, and has a work of separation of 1.16 J/m² for this one", "Ga₂O₃ ends, before relaxing and in one cell of its face, in Ga, O₃ at 0.8 Å, Ga at 1.6 Å, Ga at 2.2 Å", "TeO₂ ends, before relaxing and in one cell of its face, in TeO₂, TeO at 0.9 Å, O at 1.2 Å, TeO at 1.7 Å", "TeO₂ is chiral, and the search may have laid it in either hand"], "other_endings": [], "bonding": "shortest distance across 1.89 Å (O–Ga, the film's atom first); contacts within 1.17 times their covalent radii and 0.7 Å of both atoms' shortest: O–Ga 4.6 per nm² at 1.89–1.96 Å, Te–O 2.3 per nm² at 2.21 Å", "structure": {"cell_A": [[4.985, 0.0, 0.0], [0.0, 8.635, 0.0], [0.0, 0.0, 50.4]], "symbols": "Ga O O O Ga Ga O O O Ga Ga O O O Ga Ga O O O Ga Ga O O O Ga Ga O O O Ga Ga O O O Ga Ga O O O Ga Ga O O O Ga Ga O O O Ga Ga O O O Ga Ga O O O Ga Ga O O O Ga Ga O O O Ga Ga O O O Ga Ga O O O Ga Te O O O Te O O Te O O O Te Te O O O Te O O Te O O O Te Te O O O Te O O Te O O O Te Te O O O Te O O Te O O O Te Te O O O Te O O Te O O O Te", "substrate_atoms": 80, "positions_from_the_learned_potential_A": [[4.99, 2.88, 6.84], [1.77, 2.94, 6.98], [4.05, 4.38, 6.98], [4.15, 1.32, 6.98], [2.49, 1.44, 7.87], [2.49, 4.32, 8.22], [3.26, 2.78, 9.22], [0.95, 1.43, 9.22], [3.27, 0.11, 9.22], [4.98, 2.88, 10.07], [2.49, 1.44, 10.64], [4.23, 1.57, 11.47], [1.51, 2.88, 11.47], [4.23, 4.19, 11.47], [2.49, 4.32, 12.29], [4.99, 2.88, 12.88], [0.76, 1.31, 13.7], [0.98, 4.32, 13.7], [3.25, 3.01, 13.7], [2.49, 1.44, 14.53], [2.49, 4.32, 15.12], [1.74, 0.13, 15.94], [4.01, 1.44, 15.94], [1.74, 2.75, 15.94], [4.99, 2.88, 16.77], [2.49, 1.44, 17.35], [0.76, 4.18, 18.18], [3.47, 2.88, 18.18], [0.75, 1.57, 18.17], [2.5, 4.33, 18.99], [0.0, 2.89, 19.58], [1.72, 2.94, 20.46], [4.0, 4.31, 20.42], [4.23, 1.34, 20.46], [2.5, 1.4, 21.33], [2.47, 4.32, 21.75], [3.16, 2.81, 22.76], [0.85, 1.36, 22.78], [3.24, 0.1, 22.6], [4.94, 2.97, 23.03], [2.49, 7.2, 6.84], [4.26, 7.26, 6.98], [1.55, 0.06, 6.98], [1.66, 5.63, 6.98], [4.98, 5.76, 7.87], [4.98, 0.0, 8.22], [0.77, 7.09, 9.22], [3.44, 5.75, 9.22], [0.78, 4.42, 9.22], [2.49, 7.2, 10.07], [4.99, 5.76, 10.64], [1.74, 5.89, 11.47], [4.01, 7.2, 11.47], [1.74, 8.51, 11.47], [4.99, 8.64, 12.29], [2.49, 7.2, 12.88], [3.25, 5.63, 13.7], [3.47, 8.64, 13.7], [0.76, 7.33, 13.7], [4.99, 5.76, 14.53], [4.99, 8.64, 15.12], [4.23, 4.45, 15.94], [1.51, 5.76, 15.94], [4.23, 7.07, 15.94], [2.49, 7.2, 16.77], [4.99, 5.76, 17.35], [3.25, 8.51, 18.18], [0.98, 7.2, 18.16], [3.25, 5.89, 18.16], [0.0, 8.63, 18.98], [2.48, 7.19, 19.59], [4.21, 7.29, 20.39], [1.5, 0.02, 20.4], [1.71, 5.63, 20.38], [4.96, 5.77, 21.41], [4.94, 8.6, 21.76], [0.72, 7.14, 22.62], [3.4, 5.67, 22.68], [0.79, 4.47, 22.56], [2.46, 7.14, 23.12], [4.29, 2.4, 43.55], [4.97, 4.43, 43.42], [3.57, 0.56, 43.56], [3.1, 6.47, 43.08], [2.08, 8.03, 42.84], [2.86, 3.08, 42.52], [0.44, 1.83, 42.07], [4.4, 5.39, 41.89], [0.53, 6.9, 41.77], [1.18, 4.46, 40.95], [2.48, 8.58, 41.05], [1.69, 2.68, 40.8], [4.14, 8.44, 39.71], [4.97, 2.41, 39.57], [3.68, 6.64, 39.41], [2.91, 4.08, 38.88], [1.93, 5.7, 38.7], [3.01, 0.71, 38.45], [0.52, 8.0, 38.09], [4.43, 3.0, 37.84], [0.41, 4.62, 37.68], [1.16, 2.07, 37.06], [2.47, 6.25, 36.97], [1.65, 0.24, 36.85], [4.14, 6.02, 35.68], [4.97, 8.63, 35.56], [3.66, 4.19, 35.46], [2.91, 1.65, 34.86], [1.93, 3.26, 34.69], [3.01, 6.9, 34.44], [0.52, 5.55, 34.08], [4.43, 0.55, 33.83], [0.41, 2.17, 33.66], [1.16, 8.26, 33.05], [2.47, 3.81, 32.95], [1.65, 6.43, 32.83], [4.14, 3.57, 31.67], [4.97, 6.18, 31.54], [3.66, 1.74, 31.45], [2.91, 7.84, 30.84], [1.93, 0.82, 30.67], [3.01, 4.45, 30.42], [0.52, 3.11, 30.07], [4.41, 6.76, 29.81], [0.43, 8.37, 29.61], [1.16, 5.82, 29.09], [2.52, 1.4, 28.95], [1.65, 4.01, 28.82], [4.16, 1.18, 27.64], [4.95, 3.85, 27.49], [3.61, 8.04, 27.43], [2.94, 5.52, 26.97], [1.79, 7.1, 26.62], [3.02, 2.12, 26.43], [0.65, 0.52, 25.98], [4.27, 4.54, 25.86], [0.52, 5.92, 25.57], [0.68, 2.95, 24.85], [2.6, 7.5, 24.98], [1.86, 1.41, 24.77]], "relaxed_positions_A": [[4.99, 2.88, 6.84], [1.77, 2.94, 6.98], [4.05, 4.38, 6.98], [4.15, 1.32, 6.98], [2.49, 1.44, 7.87], [2.49, 4.32, 8.22], [3.26, 2.78, 9.22], [0.95, 1.43, 9.22], [3.27, 0.11, 9.22], [4.98, 2.88, 10.07], [2.49, 1.44, 10.64], [4.23, 1.57, 11.47], [1.51, 2.88, 11.47], [4.23, 4.19, 11.47], [2.49, 4.32, 12.29], [4.99, 2.88, 12.88], [0.76, 1.31, 13.7], [0.98, 4.32, 13.7], [3.25, 3.01, 13.7], [2.49, 1.44, 14.53], [2.49, 4.32, 15.12], [1.74, 0.13, 15.94], [4.01, 1.44, 15.94], [1.74, 2.75, 15.94], [4.99, 2.88, 16.77], [2.49, 1.44, 17.35], [0.76, 4.18, 18.18], [3.47, 2.88, 18.18], [0.75, 1.57, 18.17], [2.5, 4.33, 18.99], [0.0, 2.89, 19.58], [1.72, 2.94, 20.45], [4.0, 4.31, 20.42], [4.23, 1.34, 20.46], [2.51, 1.4, 21.33], [2.47, 4.32, 21.74], [3.16, 2.8, 22.74], [0.85, 1.36, 22.79], [3.24, 0.09, 22.59], [4.93, 2.97, 23.02], [2.49, 7.2, 6.84], [4.26, 7.26, 6.98], [1.55, 0.06, 6.98], [1.66, 5.63, 6.98], [4.98, 5.76, 7.87], [4.98, 0.0, 8.22], [0.77, 7.09, 9.22], [3.44, 5.75, 9.22], [0.78, 4.42, 9.22], [2.49, 7.2, 10.07], [4.99, 5.76, 10.64], [1.74, 5.89, 11.47], [4.01, 7.2, 11.47], [1.74, 8.51, 11.47], [4.99, 8.64, 12.29], [2.49, 7.2, 12.88], [3.25, 5.63, 13.7], [3.47, 8.64, 13.7], [0.76, 7.33, 13.7], [4.99, 5.76, 14.53], [4.99, 8.64, 15.12], [4.23, 4.45, 15.94], [1.51, 5.76, 15.94], [4.23, 7.07, 15.94], [2.49, 7.2, 16.77], [4.99, 5.76, 17.35], [3.25, 8.52, 18.18], [0.98, 7.2, 18.16], [3.25, 5.89, 18.16], [0.0, 8.63, 18.98], [2.48, 7.19, 19.59], [4.22, 7.3, 20.39], [1.5, 0.02, 20.4], [1.7, 5.63, 20.37], [4.96, 5.77, 21.41], [4.94, 8.59, 21.76], [0.72, 7.14, 22.62], [3.4, 5.67, 22.67], [0.79, 4.46, 22.55], [2.46, 7.14, 23.12], [4.29, 2.4, 43.54], [4.97, 4.43, 43.41], [3.57, 0.56, 43.55], [3.1, 6.47, 43.07], [2.08, 8.03, 42.83], [2.86, 3.07, 42.51], [0.44, 1.83, 42.06], [4.39, 5.39, 41.88], [0.53, 6.9, 41.76], [1.18, 4.46, 40.94], [2.48, 8.58, 41.04], [1.69, 2.67, 40.79], [4.14, 8.44, 39.7], [4.97, 2.41, 39.56], [3.68, 6.63, 39.4], [2.91, 4.07, 38.87], [1.93, 5.7, 38.69], [3.01, 0.7, 38.44], [0.52, 7.99, 38.08], [4.42, 3.0, 37.83], [0.41, 4.61, 37.67], [1.16, 2.07, 37.05], [2.47, 6.25, 36.96], [1.64, 0.24, 36.84], [4.14, 6.02, 35.67], [4.96, 8.62, 35.55], [3.65, 4.18, 35.45], [2.91, 1.64, 34.85], [1.93, 3.26, 34.68], [3.01, 6.89, 34.43], [0.52, 5.55, 34.07], [4.42, 0.55, 33.82], [0.41, 2.17, 33.66], [1.16, 8.26, 33.04], [2.47, 3.8, 32.95], [1.64, 6.43, 32.83], [4.14, 3.57, 31.66], [4.96, 6.18, 31.53], [3.65, 1.74, 31.44], [2.91, 7.83, 30.83], [1.93, 0.81, 30.67], [3.01, 4.45, 30.42], [0.52, 3.11, 30.06], [4.41, 6.76, 29.8], [0.43, 8.36, 29.61], [1.15, 5.81, 29.08], [2.52, 1.4, 28.95], [1.64, 4.01, 28.82], [4.15, 1.18, 27.63], [4.95, 3.84, 27.48], [3.6, 8.05, 27.41], [2.95, 5.53, 26.97], [1.81, 7.09, 26.61], [3.01, 2.12, 26.43], [0.62, 0.53, 25.94], [4.27, 4.53, 25.86], [0.53, 5.89, 25.59], [0.7, 2.97, 24.83], [2.6, 7.49, 24.98], [1.84, 1.42, 24.76]], "largest_force_eV_per_A": 0.048}, "notes_on_the_results": {"warnings": ["In the joined cell, through much of the slab of TeO₂, some distances between neighbours have changed by about 0.3 Å beyond any strain, so it may no longer have the structure that is named."]}, "run_times": ["structure search with the learned potential PET-MAD and D3 (140 atoms): 456 s on 16 vCPUs (AMD EPYC).", "r²SCAN+rVV10 potentials and edges of a bulk crystal in our DFT code, 2 runs (10 to 12 atoms): 5 s each on 16 vCPUs (AMD EPYC).", "HSE06 band edges of a bulk crystal in our DFT code, 2 runs (10 to 12 atoms): 7 to 10 s each on 16 vCPUs (AMD EPYC).", "r²SCAN+rVV10 relaxation of a slab in our DFT code, 3 runs (60 to 140 atoms): 49 to 147 s each on 16 vCPUs (AMD EPYC).", "r²SCAN+rVV10 single point of a slab in our DFT code, 3 runs (60 to 140 atoms): 23 to 127 s each on 16 vCPUs (AMD EPYC, Intel Xeon)."]}